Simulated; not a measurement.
{"formula": "TiAu4Al", "space_group": "Cmmm", "property": "plasma frequency and Fermi velocity", "method": {"name": "r²SCAN", "program": "The DFT code and BoltzTraP2 26.3.1", "known_error": "In our tests on 28 metals, its plasma frequencies missed the measured ones by 13% in the median and were mostly too high, most of all in the magnets Fe and FeSn, at 1.7 and 2.6 times the measured."}, "notes": ["BoltzTraP2 interpolated the bands from 345 irreducible k-points. The sums over the Fermi surface are at 300 K, without spin–orbit coupling. The plasma frequency is Drude's, unscreened. All electrons are taken to have one mean free path λ, which isn't calculated. Correlations that make electrons heavier are left out."], "caution": "The crystal's structure or ground state is in some doubt; see the notes after the results.", "values": {"plasma_frequency_eV": 3.5, "rms_fermi_velocity_1e5_m_per_s": 6.07, "resistivity_times_mean_free_path_1e-16_ohm_m2": 26.2, "lowest_plasma_frequency_eV": 3.0, "highest_plasma_frequency_eV": 3.92, "resistivity_times_mean_free_path_along_best_axis_1e-16_ohm_m2": 23.1, "resistivity_times_mean_free_path_along_worst_axis_1e-16_ohm_m2": 33.2}, "structure": {"cell": {"a": 4.81, "b": 8.581, "c": 4.811}, "sites": [["Ti", "2a", 0, 0, 0], ["Au", "4i", 0, 0.3375, 0], ["Au", "4j", 0, 0.1611, 0.5], ["Al", "2c", 0.5, 0, 0.5]], "relaxed_in": "r²SCAN", "starting_structure": "a guess, made by putting other elements into another crystal's structure, and relaxing or resizing it with learned potentials"}, "ground_state": {"method": "r²SCAN", "program": "dft", "energy_above_hull_meV_per_atom": 0, "magnetic_order": "none"}, "notes_on_the_results": {"notes": ["The plasma frequency is 3.92 eV along c, 3.52 along a and 3.00 along b, with a root mean square of 3.50. On their own k-mesh, these sums have 0.21 states per eV and atom at the Fermi level.", "The resistivity times λ is 23.1 × 10⁻¹⁶ Ω m² along c, 24.3 along a and 33.2 along b, with a harmonic mean of 26.2.", "The remaining notes are on the crystal's structure and ground state.", "Learned potentials relaxed some other structures of this formula and put them higher, and DFT didn't calculate them, so one may still be lower."]}, "run_times": {"this_property": ["r²SCAN single point with band energies (6 atoms, 448 k-points, bands at 137 k-points): 22 s on 4 vCPUs (AMD EPYC).", "r²SCAN single point with band energies, 2 runs (6 atoms, 448 k-points): 9 s (bands at 345 k-points) and 9 s (bands at 320 k-points) on 16 vCPUs (AMD EPYC).", "BoltzTraP2, band interpolation and Boltzmann transport, 2 runs (6 atoms, 3 bands): 5 s (137 irreducible k-points) and 7 s (345 irreducible k-points) on 4 vCPUs (Intel Xeon).", "Together these used 7.1 vCPU-minutes."]}}